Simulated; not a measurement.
{"material": "Amm2 La₄O₄Se₃(010) on P4/nbm BaAl₂Te₄(100)", "family": "junctions of semiconductors and insulators", "design": {"substrate": "BaAl2Te4", "film": "La4O4Se3", "fit": 1}, "method": "One abrupt interface between two stoichiometric slabs in vacuum, at 0 K, with the film strained to the substrate. Indices are on the axes of each space group's standard setting. Each crystal was relaxed beforehand in r²SCAN+rVV10 in VASP. The learned potential PET-MAD ranked its faces and endings, and with D3 chose the arrangement, and but for magnetic metals and some other magnets set the film's thinning and inner displacements and each slab's far face, which DFT holds as they are. r²SCAN+rVV10 in our DFT code (PAW, 480 eV, dipole correction) relaxed up to 6 Å on each side of the interface, and the same atoms of each slab alone, for up to three pairs of endings. The values are those of the pair with the highest work of separation less the cost of its two cuts, which is the potential's less what the bare slabs gain in DFT. Band edges are those of the unstrained bulk crystals in HSE06, plus any spin–orbit shift from r²SCAN in VASP, lined up by the atoms' potentials in each slab's middle, and followed to the interface along any field there.", "check_against_measurements": {"summary": "The valence offsets were compared with published measurements on 103 pairs, whatever face was measured, and the conduction offsets on 40, many of them derived from measured gaps. They were 0.91 and 0.93 eV off (root mean square). Half of the valence offsets were within 0.38 eV, but 19 missed by over 1 eV, and the worst by 3.9 eV. Sorted afterwards, those with a face that is said to be made neutral by a partly filled plane, or with a warning of a field, did no better than predicting no change, and those with a gap of over 6 eV were about 1.2 eV off. The work and the dipole are unchecked. About a fifth of the library was added after this comparison: most of its magnets, ordered alloys and semimetals, every crystal of over 24 atoms, and those with Pr, Nd or a noble gas.", "properties": {"valence offset": {"bar": "missed, with a mean error in a change of 0.92 eV, against a bar of 0.35 and 1.76 for predicting no change", "least_change_taken_as_resolved": "0.95 eV"}, "conduction offset": {"bar": "missed, with a mean error in a change of 0.70 eV, against a bar of 0.35 and 1.42 for predicting no change", "least_change_taken_as_resolved": "0.95 eV"}}}, "known_limit": "Our DFT code often warns that a k-mesh, which is shifted off Γ, lacks the crystal's symmetry. For 107 bulk crystals with that warning, the HSE06 gaps were within 0.1 eV of VASP's. Its effect on the slabs is untested.", "warnings": ["Nothing tests how far the two crystals would react in time, or whether this interface could be grown. Other faces, endings or oxygen contents can give very different values."], "caution": "Some of these results are doubtful; see the notes after them.", "substrate": {"formula": "BaAl2Te4", "space_group": "P4/nbm", "lattice_lengths_A": [8.543, 8.543, 6.718], "face": "(100)", "cells_in_the_ending": 1, "outer_planes_before_relaxing": "Te₂, BaAl₂ at 1.4 Å, Te₂ at 2.9 Å", "on_the_relaxed_bare_face": "each element's outermost atom lies at a depth of 0.0 Å for Te, 1.4 Å for Al and 1.6 Å for Ba", "hse06_gap_eV": 2.01, "r2scan_rvv10_gap_without_spin_orbit_coupling_eV": 1.94, "spin_orbit_coupling_included": true, "bare_ionisation_energy_eV": 5.71, "bare_electron_affinity_eV": 3.7}, "film": {"formula": "La4O4Se3", "space_group": "Amm2", "lattice_lengths_A": [8.534, 4.092, 13.157], "face": "(010)", "cells_in_the_ending": 1, "outer_planes_before_relaxing": "La₄O₄Se₃, La₄O₄Se₃ at 2.0 Å", "on_the_relaxed_bare_face": "each element's outermost atom lies at a depth of 0.0 Å for La, 0.1 Å for O and 0.1 Å for Se", "note": "The lattice lengths are the unstrained crystal's, and the bare levels the strained film's.", "hse06_gap_eV": 2.23, "r2scan_rvv10_gap_without_spin_orbit_coupling_eV": 1.81, "spin_orbit_coupling_included": true, "bare_ionisation_energy_eV": 4.08, "bare_electron_affinity_eV": 1.85}, "fit": "1 cell of La₄O₄Se₃(010) on 2 of BaAl₂Te₄(100), with [100] along [010], in 114.8 Å² and 169 atoms; the film is strained by +2.1% and +0.1% in the plane and −0.8% along its normal", "values": {"valence_offset_eV": 0.36, "conduction_offset_eV": 0.57, "work_of_separation_J_per_m2": 0.47, "shortest_distance_across_A": 3.14, "interface_dipole_eV": -1.28, "alignment": "staggered (type II), with the lower conduction edge in BaAl₂Te₄ and the higher valence edge in La₄O₄Se₃"}, "standard_errors": {}, "definitions": {"valence_offset_eV": "The film's valence edge less the substrate's.", "conduction_offset_eV": "The film's conduction edge less the substrate's.", "work_of_separation_J_per_m2": "The energy to part the interface into two relaxed slabs, with the film still strained.", "shortest_distance_across_A": "The shortest distance between an atom of the substrate and one of the film.", "interface_dipole_eV": "How far joining raises the film's levels against the substrate's, from where a common vacuum level puts them."}, "search": ["the learned potential PET-MAD, with D3's dispersion, relaxed 32 placings, and has a work of separation of 0.48 J/m² for this one", "BaAl₂Te₄ ends, before relaxing and in one cell of its face, in Te₂, BaAl₂ at 1.4 Å, Te₂ at 2.9 Å", "La₄O₄Se₃ ends, before relaxing and in one cell of its face, in La₄O₄Se₃, La₄O₄Se₃ at 2.0 Å"], "other_endings": [], "bonding": "shortest distance across 3.14 Å (Se–Ba, the film's atom first); contacts within 1.17 times their covalent radii and 0.7 Å of both atoms' shortest: Se–Ba 1.7 per nm² at 3.14–3.25 Å, La–Te 5.2 per nm² at 3.46–4.04 Å", "structure": {"cell_A": [[0.0, 8.543, 0.0], [-13.435, 0.0, 0.0], [0.0, 0.0, 53.76]], "symbols": "Te Te Ba Al Al Te Te Te Te Ba Al Al Te Te Te Te Ba Al Al Te Te Te Te Ba Al Al Te Te Te Te Ba Al Al Te Te Te Te Ba Al Al Te Te Te Te Ba Al Al Te Te Te Te Ba Al Al Te Te Te Te Ba Al Al Te Te Te Te Ba Al Al Te Te La La La La O O O O Se Se Se La La La La O O O O Se Se Se La La La La O O O O Se Se Se La La La La O O O O Se Se Se La La La La O O O O Se Se Se La La La La O O O O Se Se Se La La La La O O O O Se Se Se La La La La O O O O Se Se Se La La La La O O O O Se Se Se", "substrate_atoms": 70, "positions_from_the_learned_potential_A": [[-1.68, 5.76, 7.44], [-5.04, 2.79, 7.44], [-6.72, 8.54, 9.05], [-6.72, 4.27, 8.8], [-3.36, 4.28, 8.83], [-5.04, 5.7, 10.29], [-1.68, 2.84, 10.29], [-1.69, 7.1, 11.75], [-5.02, 1.44, 11.76], [-6.72, 4.27, 13.18], [-6.72, 0.0, 13.18], [-3.36, 0.0, 13.18], [-5.03, 7.11, 14.61], [-1.69, 1.44, 14.61], [-1.69, 5.71, 16.01], [-5.03, 2.84, 16.01], [-6.72, 0.0, 17.45], [-6.72, 4.27, 17.45], [-3.36, 4.27, 17.45], [-5.03, 5.71, 18.89], [-1.69, 2.84, 18.89], [-1.69, 7.11, 20.29], [-5.03, 1.44, 20.29], [-6.72, 4.27, 21.72], [-6.72, 0.0, 21.72], [-3.36, 0.0, 21.72], [-5.02, 7.07, 23.14], [-1.7, 1.4, 23.18], [-1.48, 5.91, 24.88], [-4.95, 2.89, 24.49], [-6.73, 8.53, 25.68], [-6.73, 4.24, 25.82], [-3.31, 4.39, 25.92], [-5.2, 5.77, 27.33], [-1.95, 2.92, 27.54], [-8.39, 5.76, 7.44], [-11.76, 2.79, 7.44], [-0.0, 8.54, 9.05], [-0.0, 4.27, 8.8], [-10.08, 4.28, 8.83], [-11.75, 5.7, 10.29], [-8.4, 2.84, 10.29], [-8.41, 7.1, 11.75], [-11.74, 1.44, 11.76], [0.0, 4.27, 13.18], [0.0, 0.0, 13.18], [-10.08, 0.0, 13.18], [-11.75, 7.11, 14.61], [-8.41, 1.44, 14.61], [-8.41, 5.71, 16.01], [-11.75, 2.84, 16.01], [0.0, 0.0, 17.45], [0.0, 4.27, 17.45], [-10.08, 4.27, 17.45], [-11.75, 5.71, 18.89], [-8.41, 2.84, 18.89], [-8.41, 7.11, 20.29], [-11.75, 1.44, 20.29], [0.0, 4.27, 21.72], [0.0, 0.0, 21.72], [-10.08, 0.0, 21.72], [-11.74, 7.14, 23.18], [-8.41, 1.48, 23.14], [-8.49, 5.63, 24.5], [-11.94, 2.62, 24.89], [-0.06, 8.51, 27.34], [-13.42, 4.27, 26.36], [-10.14, 4.15, 25.96], [-11.49, 5.64, 27.57], [-8.25, 2.76, 27.38], [-4.08, 7.37, 46.32], [-4.19, 3.11, 46.16], [-9.15, 0.88, 46.17], [-9.16, 5.31, 46.19], [-10.15, 7.36, 46.27], [-9.66, 3.09, 46.11], [-3.45, 0.99, 46.21], [-3.42, 5.21, 46.22], [-0.62, 7.41, 46.11], [-13.16, 1.91, 46.29], [-13.1, 4.38, 46.3], [-11.51, 7.36, 44.36], [-11.25, 3.1, 44.27], [-1.97, 0.88, 44.3], [-1.95, 5.34, 44.31], [-3.36, 7.37, 44.25], [-3.03, 3.11, 44.25], [-10.21, 0.88, 44.24], [-10.18, 5.31, 44.24], [-6.97, 7.37, 44.84], [-6.6, 1.87, 44.47], [-6.59, 4.35, 44.48], [-4.6, 7.37, 42.3], [-4.38, 3.11, 42.26], [-8.89, 0.85, 42.25], [-8.87, 5.35, 42.25], [-10.15, 7.36, 42.28], [-9.78, 3.1, 42.24], [-3.43, 0.92, 42.26], [-3.41, 5.29, 42.26], [-0.41, 7.39, 42.18], [-13.27, 1.86, 42.17], [-13.25, 4.36, 42.18], [-11.36, 7.33, 40.26], [-11.11, 3.09, 40.26], [-2.16, 0.86, 40.26], [-2.13, 5.37, 40.25], [-3.46, 7.37, 40.26], [-3.09, 3.1, 40.26], [-10.16, 0.91, 40.26], [-10.11, 5.29, 40.26], [-7.16, 7.44, 40.25], [-6.57, 1.88, 40.26], [-6.51, 4.39, 40.26], [-4.64, 7.33, 38.23], [-4.39, 3.09, 38.23], [-8.87, 0.86, 38.23], [-8.84, 5.37, 38.22], [-10.17, 7.37, 38.23], [-9.81, 3.1, 38.23], [-3.44, 0.91, 38.23], [-3.39, 5.29, 38.23], [-0.44, 7.44, 38.22], [-13.29, 1.88, 38.23], [-13.22, 4.39, 38.23], [-11.36, 7.33, 36.2], [-11.11, 3.09, 36.2], [-2.16, 0.86, 36.2], [-2.13, 5.37, 36.2], [-3.46, 7.37, 36.2], [-3.09, 3.1, 36.2], [-10.16, 0.91, 36.2], [-10.11, 5.29, 36.2], [-7.16, 7.44, 36.2], [-6.57, 1.88, 36.2], [-6.51, 4.39, 36.2], [-4.61, 7.39, 34.18], [-4.39, 3.1, 34.18], [-8.87, 0.84, 34.21], [-8.86, 5.35, 34.18], [-10.15, 7.35, 34.17], [-9.77, 3.11, 34.23], [-3.43, 0.92, 34.19], [-3.42, 5.28, 34.2], [-0.41, 7.45, 34.21], [-13.31, 1.92, 34.25], [-13.23, 4.42, 34.29], [-11.41, 7.38, 32.08], [-11.2, 3.09, 32.22], [-2.04, 0.87, 32.1], [-2.04, 5.31, 32.18], [-3.36, 7.4, 32.23], [-3.09, 3.07, 32.18], [-10.15, 0.88, 32.24], [-10.18, 5.31, 32.17], [-7.04, 7.3, 31.86], [-6.56, 1.81, 32.01], [-6.6, 4.29, 32.0], [-4.35, 7.35, 30.24], [-4.25, 3.13, 30.2], [-9.02, 0.91, 30.29], [-9.07, 5.27, 30.19], [-10.03, 7.4, 30.2], [-9.69, 3.09, 30.45], [-3.51, 0.93, 30.24], [-3.54, 5.25, 30.4], [-0.56, 7.15, 30.16], [-13.06, 1.59, 30.18], [-13.31, 4.06, 30.32]], "relaxed_positions_A": [[-1.68, 5.76, 7.44], [-5.04, 2.79, 7.44], [-6.72, 8.54, 9.05], [-6.72, 4.27, 8.8], [-3.36, 4.28, 8.83], [-5.04, 5.7, 10.29], [-1.68, 2.84, 10.29], [-1.69, 7.1, 11.75], [-5.02, 1.44, 11.76], [-6.72, 4.27, 13.18], [-6.72, 0.0, 13.18], [-3.36, 0.0, 13.18], [-5.03, 7.11, 14.61], [-1.69, 1.44, 14.61], [-1.69, 5.71, 16.01], [-5.03, 2.84, 16.01], [-6.72, 0.0, 17.45], [-6.72, 4.27, 17.45], [-3.36, 4.27, 17.45], [-5.03, 5.71, 18.89], [-1.69, 2.84, 18.89], [-1.69, 7.11, 20.29], [-5.03, 1.44, 20.29], [-6.72, 4.27, 21.72], [-6.72, 0.0, 21.72], [-3.36, 0.0, 21.72], [-5.02, 7.06, 23.12], [-1.7, 1.4, 23.17], [-1.5, 5.91, 24.88], [-4.96, 2.89, 24.48], [-6.73, 8.53, 25.67], [-6.74, 4.23, 25.83], [-3.31, 4.38, 25.94], [-5.22, 5.76, 27.33], [-1.95, 2.92, 27.56], [-8.39, 5.76, 7.44], [-11.76, 2.79, 7.44], [-0.0, 8.54, 9.05], [-0.0, 4.27, 8.8], [-10.08, 4.28, 8.83], [-11.75, 5.7, 10.29], [-8.4, 2.84, 10.29], [-8.41, 7.1, 11.75], [-11.74, 1.44, 11.76], [0.0, 4.27, 13.18], [0.0, 0.0, 13.18], [-10.08, 0.0, 13.18], [-11.75, 7.11, 14.61], [-8.41, 1.44, 14.61], [-8.41, 5.71, 16.01], [-11.75, 2.84, 16.01], [0.0, 0.0, 17.45], [0.0, 4.27, 17.45], [-10.08, 4.27, 17.45], [-11.75, 5.71, 18.89], [-8.41, 2.84, 18.89], [-8.41, 7.11, 20.29], [-11.75, 1.44, 20.29], [0.0, 4.27, 21.72], [0.0, 0.0, 21.72], [-10.08, 0.0, 21.72], [-11.74, 7.14, 23.17], [-8.42, 1.48, 23.12], [-8.5, 5.62, 24.49], [-11.95, 2.61, 24.87], [-0.02, 8.53, 27.45], [-13.43, 4.26, 26.35], [-10.15, 4.14, 25.95], [-11.5, 5.6, 27.58], [-8.26, 2.73, 27.35], [-4.07, 7.38, 46.39], [-4.18, 3.11, 46.23], [-9.14, 0.89, 46.25], [-9.15, 5.32, 46.26], [-10.15, 7.37, 46.34], [-9.66, 3.1, 46.19], [-3.44, 1.0, 46.28], [-3.41, 5.22, 46.29], [-0.61, 7.42, 46.18], [-13.15, 1.92, 46.36], [-13.1, 4.39, 46.37], [-11.51, 7.36, 44.44], [-11.24, 3.11, 44.35], [-1.96, 0.88, 44.37], [-1.94, 5.35, 44.38], [-3.35, 7.38, 44.32], [-3.03, 3.11, 44.32], [-10.2, 0.88, 44.32], [-10.18, 5.32, 44.31], [-6.96, 7.38, 44.91], [-6.59, 1.88, 44.55], [-6.59, 4.36, 44.56], [-4.59, 7.37, 42.37], [-4.37, 3.12, 42.33], [-8.88, 0.85, 42.32], [-8.86, 5.36, 42.32], [-10.15, 7.36, 42.35], [-9.78, 3.1, 42.31], [-3.43, 0.93, 42.33], [-3.4, 5.3, 42.33], [-0.41, 7.4, 42.25], [-13.26, 1.86, 42.24], [-13.24, 4.37, 42.25], [-11.35, 7.34, 40.33], [-11.1, 3.1, 40.33], [-2.15, 0.87, 40.33], [-2.12, 5.37, 40.33], [-3.45, 7.37, 40.33], [-3.08, 3.11, 40.33], [-10.15, 0.92, 40.33], [-10.1, 5.3, 40.33], [-7.15, 7.45, 40.33], [-6.57, 1.89, 40.33], [-6.5, 4.39, 40.33], [-4.63, 7.34, 38.3], [-4.39, 3.1, 38.3], [-8.86, 0.87, 38.3], [-8.84, 5.37, 38.3], [-10.17, 7.37, 38.3], [-9.8, 3.11, 38.3], [-3.44, 0.92, 38.3], [-3.38, 5.3, 38.3], [-0.43, 7.45, 38.3], [-13.28, 1.89, 38.3], [-13.22, 4.39, 38.3], [-11.35, 7.34, 36.27], [-11.1, 3.1, 36.27], [-2.15, 0.87, 36.27], [-2.12, 5.37, 36.27], [-3.45, 7.37, 36.27], [-3.08, 3.11, 36.27], [-10.15, 0.92, 36.27], [-10.1, 5.3, 36.27], [-7.15, 7.45, 36.27], [-6.57, 1.89, 36.27], [-6.5, 4.39, 36.27], [-4.57, 7.39, 34.23], [-4.38, 3.1, 34.24], [-8.88, 0.86, 34.27], [-8.87, 5.34, 34.24], [-10.15, 7.36, 34.22], [-9.79, 3.11, 34.27], [-3.42, 0.93, 34.24], [-3.41, 5.28, 34.25], [-0.33, 7.48, 34.26], [-13.32, 1.9, 34.3], [-13.23, 4.51, 34.33], [-11.38, 7.38, 32.11], [-11.22, 3.11, 32.25], [-2.04, 0.88, 32.13], [-2.03, 5.31, 32.22], [-3.33, 7.4, 32.25], [-3.1, 3.08, 32.21], [-10.15, 0.89, 32.26], [-10.16, 5.32, 32.2], [-6.94, 7.34, 31.95], [-6.58, 1.78, 32.05], [-6.61, 4.4, 32.03], [-4.33, 7.36, 30.27], [-4.25, 3.15, 30.26], [-9.01, 0.94, 30.33], [-9.06, 5.25, 30.22], [-9.96, 7.4, 30.2], [-9.72, 3.09, 30.47], [-3.51, 0.95, 30.25], [-3.51, 5.26, 30.4], [-0.46, 7.15, 30.23], [-13.1, 1.63, 30.23], [-13.32, 4.15, 30.33]], "largest_force_eV_per_A": 0.021}, "notes_on_the_results": {"warnings": ["The joined cell has rearranged, moving an atom of Ba in BaAl₂Te₄ by 1.5 Å, and another search could end elsewhere."]}, "run_times": ["structure search with the learned potential PET-MAD and D3 (169 atoms): 216 s on 16 vCPUs (Intel Xeon).", "r²SCAN+rVV10 potentials and edges of a bulk crystal in our DFT code, 2 runs (11 to 14 atoms): 7 to 9 s each on 16 vCPUs (AMD EPYC).", "HSE06 band edges of a bulk crystal in our DFT code, 2 runs (11 to 14 atoms): 13 to 18 s each on 16 vCPUs (AMD EPYC, Intel Xeon).", "r²SCAN+rVV10 relaxation of a slab in our DFT code, 3 runs (70 to 169 atoms): 91 to 1,422 s each on 16 vCPUs (AMD EPYC, Intel Xeon).", "r²SCAN+rVV10 single point of a slab in our DFT code, 3 runs (70 to 169 atoms): 92 to 487 s each on 16 vCPUs (AMD EPYC)."]}